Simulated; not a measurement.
{"formula": "SrLa2IrO6", "space_group": "P2_1/c", "property": "magnetic ground state among collinear orders", "method": {"name": "r²SCAN", "program": "The DFT code, and the DFT code for spin–orbit coupling, in r²SCAN's locally collinear form", "known_error": "On insulators without a U in our tests, it told rightly whether a magnet has a net moment or is an antiferromagnet in 124 of 135, missed measured ordered moments by 0.4 μB on average, and gave an order to 9 of 22 that really have none."}, "notes": ["The moments are spins alone, and a site's is that within a sphere whose radius is about 0.4 of its atom's shortest bond. That holds only a third to three quarters of a 4d or 5d ion's spin.", "A label such as O1 counts that element's sites, in the structure's order.", "The values with spin–orbit coupling rest on a further run, with no atom moved and the spins started along c. All the others leave it out.", "The magnetic orders were compared without spin–orbit coupling, which is strong on Ir, and can change which is lowest."], "caution": "Some of these results are doubtful; see the notes after them.", "structure": {"cell": {"a": 5.729, "b": 6.089, "c": 10.167, "beta": 124.55}, "sites": [["La", "4e", 0.2287, 0.0588, 0.7445], ["Sr", "2a", 0, 0, 0], ["Ir", "2d", 0.5, 0, 0.5], ["O", "4e", 0.1578, 0.1685, 0.4494], ["O", "4e", 0.2657, 0.7223, 0.4259], ["O", "4e", 0.4007, 0.0655, 0.2737]], "relaxed_in": "r²SCAN", "starting_structure": "a guess, made by putting other elements into a known structure and scaling its cell"}, "values": {"magnetic_order": "antiferromagnetic", "kind_of_order_is_decided_in_this_method": true, "net_moment_μB_per_formula_unit": 0.0, "site_moments_μB": {"Ir": [0.49, -0.49], "O1": [0.06, -0.06], "O2": [0.06, -0.06]}, "with_spin_orbit": {"sizes_of_spin_moments_μB": {"Ir": 0.09}}, "without_it_on_the_same_k_points": {"sizes_of_spin_moments_μB": {"Ir": 0.5}}, "list_of_orders": [{"order": "the ground state's order (spins opposed in all of the Ir–Ir pairs at 5.73 Å, none at 5.91 Å, all at 5.93 Å and none at 6.09 Å)", "energy_meV_per_magnetic_atom": -1.2}, {"order": "spins opposed in all of the Ir–Ir pairs at 5.73 Å, half at 5.91 Å, half at 5.93 Å and none at 6.09 Å", "energy_meV_per_magnetic_atom": -1.1}, {"order": "spins opposed in all of the Ir–Ir pairs at 5.73 Å, all at 5.91 Å, none at 5.93 Å and none at 6.09 Å", "energy_meV_per_magnetic_atom": -0.8}, {"order": "spins opposed in all of the Ir–Ir pairs at 5.73 Å, half at 5.91 Å, half at 5.93 Å and all at 6.09 Å", "energy_meV_per_magnetic_atom": -0.5}, {"order": "parallel spins", "energy_meV_per_magnetic_atom": 0}]}, "ground_state": {"method": "r²SCAN", "program": "The DFT code, and the DFT code for spin–orbit coupling, in r²SCAN's locally collinear form", "energy_above_hull_meV_per_atom": 75}, "notes_on_the_results": {"notes": ["By their coarse meshes of k-points, the list's energies can be several meV off.", "Spins are opposed in all of the Ir–Ir pairs at 5.73 Å and in none at 5.91 Å. The spins form alternating (1 0 −2) layers, 4.7 Å apart.", "This is the lowest state found from nine collinear starts. The list's distances and energies, per Ir, are from rougher runs with fewer k-points, on the structure relaxed from parallel spins. With the full k-points, and relaxed only where that promised a gain, this state lies 1.2 meV per Ir below parallel spins. The list leaves out further states, from +0.4 up.", "Without a U, the gap in r²SCAN of a compound with moments on an open d shell can be several times too narrow.", "The two runs' gaps are 0.52 eV with the coupling and 0.37 eV without it, and the gap that is given adds that change to the ground state's own.", "With spin–orbit coupling, Ir's spin density can point many ways within each atom, and r²SCAN has no unique form for that. The run with it takes the locally collinear form, which follows the spin's direction at each point. The gap and Ir's spin can depend strongly on that choice, and on the code. The projected form, which is the DFT code's default and takes only the spin along one axis, tends to give narrower gaps, and the multicollinear form wider ones. None is known to be the most accurate.", "The integral of the spin density's size, whatever its direction, is 1.04 μB per formula unit with the coupling and 1.08 without it."]}}